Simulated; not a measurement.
{"property": "how strain changes a point defect's energies", "host": "polar Hf0.5Zr0.5O2 with its cations ordered", "formula": "HfZrO4", "defect": "Ta on a site of Hf paired with Y on a site of Hf", "symbol": "Ta_Hf–Y_Hf", "method": "Plane-wave PAW DFT, in a supercell of 144 sites with one k-point away from Γ, Gaussian smearing of 0.01 eV and no symmetry, at 0 K and without vibrations, dispersion or spin–orbit coupling. Each charge starts from its own lowest site, structure and spin, which a search of many sites, rebonded shapes and random moves had found in r²SCAN and HSE06, without strain and with an older build. HSE06 relaxed the atoms to 0.005 eV/Å without strain, and to 0.01 at each strain of the series. DD-r²SCAN and r²SCAN each moved the atoms again, without strain. Each method has its own lattice and elastic constants, and its cutoff's middle is 510 eV in HSE06, 570 eV in DD-r²SCAN and 570 eV in r²SCAN. DD-r²SCAN is a dielectric-dependent global hybrid on r²SCAN, whose 20.5% of exact exchange is the inverse of r²SCAN's optical permittivity. Each relaxed cell was searched for lower electronic states, with an open shell's net spin held. A strained one starts from the unstrained structure and magnetic order, so another form may come lower under strain. Dipoles come from the stress less the perfect supercell's, averaged over the defect's own symmetry. Charged formation energies have Kumagai and Oba's correction, with r²SCAN's static permittivity and its slope in the strain. Their dipoles take the band edge's own slope, in place of the program's estimated offset.", "known_error": "Against measurements, and as a share of their mean size, HSE06 missed the volumes of 12 dopants in Si, Ge, GaAs and diamond by 20% on average, the pressure shifts of 16 levels in Si, Ge, GaAs and InP by 19%, and the traceless dipoles of 6 defects in Si and diamond by 26%, with every clear sign right. Most of those levels' shifts are largely the band's own. No other host was checked, and so no oxide or nitride.", "definitions": "Strain and stress are positive in tension. The conventional cell's a lies along x and its b in the plane of x and y, and tensors are listed as xx, yy, zz, yz, xz and xy. The elastic dipole is minus the formation energy's slope in the strain, with the atoms' chemical potentials fixed. The relaxation volume is that energy's slope in the pressure, where 1 Å³ is 6.24 meV/GPa. It's the crystal's change of volume at a fixed number of sites. An atom's listed neighbours are only its nearest, and may leave out bonds that are over about a tenth longer. A charged defect's values depend on where its electrons go, and have the Fermi level tied to the valence band's top unless they name the conduction band. Where a strain splits either edge, dipoles and slopes take its mean, while the series takes the highest valence state and the lowest conduction one. Under biaxial strain the crystal is a film on the named plane with a free face, and under uniaxial stress a bar along the named direction with free sides, both by linear elasticity. The values hold only for the printed form and its copies under the host's symmetry. Any form on an unlike site or along an unlike bond wasn't strained, though it can lie close in energy and have slopes of the other sign.", "notes": ["By the search it can also take the charge -5, -4 and +1, at which it wasn't strained.", "All the methods share a supercell and k-point that needn't have the host's symmetry. Where an unpaired electron has nearly equal orbitals to choose from, that can pick one or turn the dipole."], "host_crystal": {"space_group": "Pc", "a_b_c_Å": {"HSE06": [5.256, 5.046, 5.072], "DD-r²SCAN": [5.242, 5.034, 5.059], "r²SCAN": [5.265, 5.051, 5.078]}, "β_in_HSE06_degrees": 90.2, "volume_per_atom_Å3": {"HSE06": 11.21, "DD-r²SCAN": 11.13, "r²SCAN": 11.25}, "bulk_modulus_GPa": {"HSE06": 215, "DD-r²SCAN": 227, "r²SCAN": 214}, "elastic_constants_in_HSE06_GPa": {"C11": 370, "C12": 141, "C13": 105, "C22": 415, "C23": 132, "C25": 3, "C33": 406, "C35": 3, "C44": 95, "C46": -2, "C55": 88, "C66": 130}, "band_gap_eV": {"HSE06": 5.63, "DD-r²SCAN": 6.36, "r²SCAN": 4.47}, "gap_under_pressure_meV_per_GPa": {"HSE06": 10.9, "DD-r²SCAN": 13.5, "r²SCAN": 13.0}, "dipole_to_add_per_unit_charge_for_the_conduction_band_in_HSE06_eV": [-0.3, 3.6, 4.3, 0.0, 0.6, 0.0]}, "states": [{"charge": 0, "net_spin_μB": 0, "structure_in_HSE06": {"point_group_within_0.1_Å": "1", "in_words": "One Ta has 7 O at 1.88 to 2.22 Å, and lies on a site of Hf, which in the perfect crystal has 7 neighbours at a mean 2.15 Å. One Y has 7 O at 2.15 to 2.35 Å, and lies on a site of Hf, which in the perfect crystal has 7 neighbours at a mean 2.15 Å.", "nearest_atoms_Å": ["Y -1.35 1.34 0.02", "Ta 1.35 -1.33 -0.02", "O 0.54 0.20 -0.75", "O 2.32 -2.63 -1.24", "O 0.02 -2.28 1.20", "O 1.83 -0.35 1.69", "O 3.07 -0.38 -0.67", "O -2.24 -0.43 -0.82", "O -2.75 2.43 1.32", "O 2.58 -2.67 1.23", "O -0.22 -2.31 -1.26", "O -0.74 0.35 1.97", "O -0.16 2.74 -1.31", "O -2.94 2.42 -1.31", "O -0.02 2.76 1.31"]}, "Bader_charges_and_volumes_in_HSE06": "Ta +3.10 e and 8.9 Å³; Y +2.28 e and 11.4 Å³; the perfect host's Hf +2.78 e and 9.7 Å³; the perfect host's O -1.38 e and 11.9 Å³; the perfect host's Zr +2.74 e and 9.8 Å³", "elastic_dipole_eV": {"HSE06": [4.2, 4.7, 4.8, 2.1, 0.6, -1.2], "DD-r²SCAN": [4.5, 5.1, 5.1, 2.1, 0.6, -1.1], "r²SCAN": [4.6, 5.3, 5.2, 2.0, 0.6, -1.1]}, "relaxation_volume_Å3": {"HSE06": 3.4, "DD-r²SCAN": 3.5, "r²SCAN": 3.7}, "slopes_of_the_formation_energy": {"meV_per_%_of_biaxial_strain": {"(0 0 1)": {"HSE06": -61, "DD-r²SCAN": -66, "r²SCAN": -68}}, "meV_per_%_of_strain_under_uniaxial_stress": {"[1 0 0]": {"HSE06": -20, "DD-r²SCAN": -21, "r²SCAN": -22}}}}, {"charge": -1, "net_spin_μB": 1, "structure_in_HSE06": {"point_group_within_0.04_Å": "1", "in_words": "One Ta has 7 O at 2.02 to 2.22 Å, and lies on a site of Hf, which in the perfect crystal has 7 neighbours at a mean 2.15 Å. One Y has 7 O at 2.18 to 2.34 Å, and lies on a site of Hf, which in the perfect crystal has 7 neighbours at a mean 2.15 Å. The largest moments, in μB, are 0.70 on Ta.", "nearest_atoms_Å": ["Ta -1.28 -1.35 -0.02", "Y 1.28 1.35 0.02", "O 0.39 -0.48 -0.75", "O -2.22 0.31 -0.73", "O -0.77 -0.29 1.72", "O -2.69 -2.27 1.27", "O -0.25 -2.76 -1.27", "O -0.09 -2.67 1.24", "O -2.87 -2.29 -1.26", "O -0.14 2.44 1.32", "O 3.12 0.31 -0.79", "O 1.88 0.36 1.97", "O 2.44 2.81 -1.31", "O -0.32 2.42 -1.30", "O 2.60 2.78 1.32"]}, "Bader_charges_and_volumes_in_HSE06": "Ta +2.69 e and 10.3 Å³; Y +2.27 e and 11.4 Å³", "elastic_dipole_eV": {"HSE06": [4.1, 8.7, 8.3, 1.9, 0.4, -0.9], "DD-r²SCAN": [5.4, 9.6, 9.1, 2.0, 0.5, -0.8], "r²SCAN": [4.6, 9.0, 8.8, 1.9, 0.5, -0.9]}, "relaxation_volume_Å3": {"HSE06": 5.1, "DD-r²SCAN": 5.6, "r²SCAN": 5.5}, "relaxation_volume_with_the_Fermi_level_at_the_conduction_band_Å3": {"HSE06": 3.3, "DD-r²SCAN": 3.4, "r²SCAN": 3.4}, "slopes_of_the_formation_energy": {"meV_per_%_of_biaxial_strain": {"(0 0 1)": {"HSE06": -79, "DD-r²SCAN": -95, "r²SCAN": -84}}, "meV_per_%_of_strain_under_uniaxial_stress": {"[1 0 0]": {"HSE06": -3, "DD-r²SCAN": -9, "r²SCAN": -4}}}}], "levels": [{"transition": "(0/-1)", "notes": ["These charges' lowest forms are different centres, on unlike sites, along unlike axes or with their parts exchanged. So this level and its shifts hold only if the defect can move from one to the other."], "above_the_valence_band_eV": {"HSE06": 4.86, "DD-r²SCAN": 5.21, "r²SCAN": 4.11}, "growth_of_its_distance_from_the_valence_band_meV_per_GPa": {"HSE06": 11, "DD-r²SCAN": 13, "r²SCAN": 11}, "growth_of_its_distance_from_the_conduction_band_meV_per_GPa": {"HSE06": 0, "DD-r²SCAN": 0, "r²SCAN": 2}}], "agreement_of_the_methods": "Each of the defect's volumes and slopes has 3 methods. Of the 8 that aren't close to zero, they agree on every sign, and their range is a median 10% of the largest size. They agree on the order of the charges' volumes.", "series_in_HSE06": {"hydrostatic_pressure": {"volume_change_%": [-1.5, 0.0, 1.5], "pressure_GPa": [3.38, 0.0, -3.06], "band_gap_eV": [5.668, 5.627, 5.598], "charge_0": {"change_in_formation_energy_meV": [66, 0, -69], "mean_distance_from_Ta_to_its_5_nearest_O_Å": [2.009, 2.01, 2.009], "mean_distance_from_Y_to_its_7_nearest_O_Å": [2.259, 2.272, 2.286]}, "charge_-1": {"change_in_formation_energy_meV": [108, 0, -96], "mean_distance_from_Ta_to_its_7_nearest_O_Å": [2.108, 2.118, 2.128], "mean_distance_from_Y_to_its_7_nearest_O_Å": [2.257, 2.269, 2.281]}, "(0/-1)_between_different_centres_above_the_valence_band_eV": [4.899, 4.858, 4.83]}, "biaxial_strain_on_(0 0 1)": {"strain_%": [-2.0, -1.0, 0.0, 1.0, 2.0], "stress_GPa": [-10.21, -4.89, 0.0, 4.36, 8.01], "volume_change_per_unit_strain": 1.42, "band_gap_eV": [5.648, 5.638, 5.627, 5.625, 5.643], "rise_of_the_valence_top_beyond_its_mean_slope_meV": [0, -1, 0, -4, -19], "charge_0": {"change_in_formation_energy_meV": [110, 58, 0, -64, -139], "mean_distance_from_Ta_to_its_5_nearest_O_Å": [2.007, 2.009, 2.01, 2.008, 2.001], "mean_distance_from_Y_to_its_7_nearest_O_Å": [2.248, 2.26, 2.272, 2.285, 2.299]}, "charge_-1": {"change_in_formation_energy_meV": [148, 78, 0, -77, -141], "mean_distance_from_Ta_to_its_7_nearest_O_Å": [2.098, 2.108, 2.118, 2.128, 2.137], "mean_distance_from_Y_to_its_7_nearest_O_Å": [2.246, 2.257, 2.269, 2.281, 2.294]}, "(0/-1)_between_different_centres_above_the_valence_band_eV": [4.896, 4.878, 4.858, 4.845, 4.856]}, "uniaxial_stress_along_[1 0 0]": {"strain_%": [-1.0, 0.0, 1.0], "stress_GPa": [-3.24, 0.0, 2.98], "volume_change_per_unit_strain": 0.55, "band_gap_eV": [5.607, 5.627, 5.648], "charge_0": {"change_in_formation_energy_meV": [19, 0, -22], "mean_distance_from_Ta_to_its_5_nearest_O_Å": [2.011, 2.01, 2.007], "mean_distance_from_Y_to_its_7_nearest_O_Å": [2.268, 2.272, 2.277]}, "charge_-1": {"change_in_formation_energy_meV": [2, 0, -1], "mean_distance_from_Ta_to_its_7_nearest_O_Å": [2.114, 2.118, 2.122], "mean_distance_from_Y_to_its_7_nearest_O_Å": [2.265, 2.269, 2.273]}, "(0/-1)_between_different_centres_above_the_valence_band_eV": [4.841, 4.858, 4.878]}}, "run_times": ["HSE06 relaxation and search for lower states of the perfect supercell, in the DFT code (144 atoms): 38 s on one H100.", "HSE06 relaxation and search for lower states, in the DFT code, 2 runs (144 atoms): 41 to 54 s each on one H100.", "HSE06 relaxations and searches for lower states under strain of the perfect supercell, in the DFT code, 2 runs (144 atoms): 71 to 140 s each on one H200.", "HSE06 relaxations and searches for lower states under strain of the perfect supercell, in the DFT code (144 atoms): 72 s on one H100.", "HSE06 relaxations and searches for lower states under strain, in the DFT code, 2 runs (144 atoms): 276 to 354 s each on one H100.", "DD-r²SCAN relaxation and search for lower states of the perfect supercell, in the DFT code (144 atoms): 51 s on one H100.", "DD-r²SCAN relaxation and search for lower states, in the DFT code, 2 runs (144 atoms): 51 to 67 s each on one H100.", "r²SCAN relaxation and search for lower states of the perfect supercell, in the DFT code (144 atoms): 185 s on 8 vCPUs (AMD EPYC).", "r²SCAN relaxation and search for lower states, in the DFT code, 2 runs (144 atoms): 298 to 595 s each on 8 vCPUs (AMD EPYC 9755)."]}